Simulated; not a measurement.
{"material": "I4₁/amd HfSiO₄(101) on F-43m ZnSe(110)", "family": "junctions of semiconductors and insulators", "design": {"substrate": "ZnSe", "film": "HfSiO4", "fit": 1}, "method": "One abrupt interface between two stoichiometric slabs in vacuum, at 0 K, with the film strained to the substrate. Indices are on the axes of each space group's standard setting. Each crystal was relaxed beforehand in r²SCAN+rVV10 in VASP. The learned potential PET-MAD ranked its faces and endings, and with D3 chose the arrangement, and but for magnetic metals and some other magnets set the film's thinning and inner displacements and each slab's far face, which DFT holds as they are. r²SCAN+rVV10 in our DFT code (PAW, 480 eV, dipole correction) relaxed up to 6 Å on each side of the interface, and the same atoms of each slab alone, for up to three pairs of endings. The values are those of the pair with the highest work of separation less the cost of its two cuts, which is the potential's less what the bare slabs gain in DFT. Band edges are those of the unstrained bulk crystals in HSE06, plus any spin–orbit shift from r²SCAN in VASP, lined up by the atoms' potentials in each slab's middle, and followed to the interface along any field there.", "check_against_measurements": {"summary": "The valence offsets were compared with published measurements on 103 pairs, whatever face was measured, and the conduction offsets on 40, many of them derived from measured gaps. They were 0.91 and 0.93 eV off (root mean square). Half of the valence offsets were within 0.38 eV, but 19 missed by over 1 eV, and the worst by 3.9 eV. Sorted afterwards, those with a face that is said to be made neutral by a partly filled plane, or with a warning of a field, did no better than predicting no change, and those with a gap of over 6 eV were about 1.2 eV off. The work and the dipole are unchecked. About a fifth of the library was added after this comparison: most of its magnets, ordered alloys and semimetals, every crystal of over 24 atoms, and those with Pr, Nd or a noble gas.", "properties": {"valence offset": {"bar": "missed, with a mean error in a change of 0.92 eV, against a bar of 0.35 and 1.76 for predicting no change", "least_change_taken_as_resolved": "0.95 eV"}, "conduction offset": {"bar": "missed, with a mean error in a change of 0.70 eV, against a bar of 0.35 and 1.42 for predicting no change", "least_change_taken_as_resolved": "0.95 eV"}}}, "known_limit": "Our DFT code often warns that a k-mesh, which is shifted off Γ, lacks the crystal's symmetry. For 107 bulk crystals with that warning, the HSE06 gaps were within 0.1 eV of VASP's. Its effect on the slabs is untested.", "warnings": ["Nothing tests how far the two crystals would react in time, or whether this interface could be grown. Other faces, endings or oxygen contents can give very different values."], "caution": "Some of these results are doubtful; see the notes after them.", "substrate": {"formula": "ZnSe", "space_group": "F-43m", "lattice_lengths_A": [5.645, 5.645, 5.645], "face": "(110)", "cells_in_the_ending": 1, "outer_planes_before_relaxing": "ZnSe, ZnSe at 2.0 Å", "on_the_relaxed_bare_face": "each element's outermost atom lies at a depth of 0.0 Å for Se and 0.6 Å for Zn", "hse06_gap_eV": 2.34, "r2scan_rvv10_gap_without_spin_orbit_coupling_eV": 1.87, "spin_orbit_coupling_included": true, "bare_ionisation_energy_eV": 6.18, "bare_electron_affinity_eV": 3.83}, "film": {"formula": "HfSiO4", "space_group": "I4_1/amd", "lattice_lengths_A": [6.557, 6.557, 5.963], "face": "(101)", "cells_in_the_ending": 1, "outer_planes_before_relaxing": "Hf, O₃ at 0.4 Å, SiO at 1.1 Å, SiO at 2.2 Å", "on_the_relaxed_bare_face": "each element's outermost atom lies at a depth of 0.0 Å for O, 0.2 Å for Hf and 0.7 Å for Si", "note": "The lattice lengths are the unstrained crystal's, and the bare levels the strained film's.", "hse06_gap_eV": 7.29, "r2scan_rvv10_gap_without_spin_orbit_coupling_eV": 6.06, "spin_orbit_coupling_included": true, "bare_ionisation_energy_eV": 7.47, "bare_electron_affinity_eV": 0.18}, "fit": "3 cells of HfSiO₄(101) on 4 of ZnSe(110), with [1-1-1] along [001], in 90.1 Å² and 260 atoms; the film is strained by +4.0% and −0.6% in the plane and −1.4% along its normal", "values": {"valence_offset_eV": -2.52, "conduction_offset_eV": 2.43, "work_of_separation_J_per_m2": 0.58, "shortest_distance_across_A": 1.98, "interface_dipole_eV": -1.22, "alignment": "straddling (type I), with the lower conduction edge in ZnSe and the higher valence edge in ZnSe"}, "standard_errors": {}, "definitions": {"valence_offset_eV": "The film's valence edge less the substrate's.", "conduction_offset_eV": "The film's conduction edge less the substrate's.", "work_of_separation_J_per_m2": "The energy to part the interface into two relaxed slabs, with the film still strained.", "shortest_distance_across_A": "The shortest distance between an atom of the substrate and one of the film.", "interface_dipole_eV": "How far joining raises the film's levels against the substrate's, from where a common vacuum level puts them."}, "search": ["the learned potential PET-MAD, with D3's dispersion, relaxed 32 placings, and has a work of separation of 0.58 J/m² for this one", "ZnSe ends, before relaxing and in one cell of its face, in ZnSe, ZnSe at 2.0 Å", "HfSiO₄ ends, before relaxing and in one cell of its face, in Hf, O₃ at 0.4 Å, SiO at 1.1 Å, SiO at 2.2 Å"], "other_endings": [], "bonding": "shortest distance across 1.98 Å (O–Zn, the film's atom first); contacts within 1.17 times their covalent radii and 0.7 Å of both atoms' shortest: O–Zn 3.3 per nm² at 1.98–2.10 Å, Hf–Se 3.3 per nm² at 2.66–3.39 Å", "structure": {"cell_A": [[0.0, 5.645, 0.0], [-15.966, 0.0, 0.0], [0.0, 0.0, 56.0]], "symbols": "Zn Se Zn Se Zn Se Zn Se Zn Se Zn Se Zn Se Zn Se Zn Se Zn Se Zn Se Zn Se Zn Se Zn Se Zn Se Zn Se Zn Se Zn Se Zn Se Zn Se Zn Se Zn Se Zn Se Zn Se Zn Se Zn Se Zn Se Zn Se Zn Se Zn Se Zn Se Zn Se Zn Se Zn Se Zn Se Zn Se Zn Se Zn Se Zn Se Zn Se Hf O O O O Si Si O O O O Hf Hf O O O O Si Si O O O O Hf Hf O O O O Si Si O O O O Hf Hf O O O O Si Si O O O O Hf Hf O O O O Si Si O O O O Hf Hf O O O O Si Si O O O O Hf Hf O O O O Si Si O O O O Hf Hf O O O O Si Si O O O O Hf Hf O O O O Si Si O O O O Hf Hf O O O O Si Si O O O O Hf Hf O O O O Si Si O O O O Hf Hf O O O O Si Si O O O O Hf Hf O O O O Si Si O O O O Hf Hf O O O O Si Si O O O O Hf Hf O O O O Si Si O O O O Hf", "substrate_atoms": 80, "positions_from_the_learned_potential_A": [[-9.98, 3.24, 8.14], [-7.99, 4.36, 7.5], [-11.97, 5.63, 9.57], [-9.98, 1.41, 9.67], [-9.98, 2.83, 11.67], [-11.97, 4.25, 11.63], [-11.97, 0.0, 13.64], [-9.98, 1.41, 13.64], [-9.98, 2.82, 15.64], [-11.97, 4.23, 15.64], [-11.97, 0.0, 17.63], [-9.98, 1.41, 17.63], [-9.98, 2.82, 19.63], [-11.97, 4.23, 19.63], [-12.0, 5.62, 21.65], [-10.01, 1.43, 21.65], [-10.01, 2.74, 23.76], [-11.98, 4.16, 23.63], [-12.0, 0.31, 25.21], [-9.93, 1.33, 25.81], [-5.99, 3.24, 8.14], [-3.99, 4.36, 7.5], [-7.98, 5.63, 9.57], [-5.99, 1.41, 9.67], [-5.99, 2.83, 11.67], [-7.98, 4.25, 11.63], [-7.98, 0.0, 13.64], [-5.99, 1.41, 13.64], [-5.99, 2.82, 15.64], [-7.98, 4.23, 15.64], [-7.98, 0.0, 17.63], [-5.99, 1.41, 17.63], [-5.99, 2.82, 19.63], [-7.98, 4.23, 19.63], [-8.03, 0.04, 21.55], [-5.99, 1.41, 21.58], [-5.95, 2.9, 23.52], [-8.02, 4.18, 23.48], [-7.95, 0.41, 24.88], [-6.12, 1.68, 25.56], [-2.0, 3.24, 8.14], [-0.0, 4.36, 7.5], [-3.99, 5.63, 9.57], [-2.0, 1.41, 9.67], [-1.99, 2.83, 11.67], [-3.99, 4.25, 11.63], [-3.99, 0.0, 13.64], [-2.0, 1.41, 13.64], [-2.0, 2.82, 15.64], [-3.99, 4.23, 15.64], [-3.99, 0.0, 17.63], [-2.0, 1.41, 17.63], [-2.0, 2.82, 19.63], [-3.99, 4.23, 19.63], [-3.96, 0.04, 21.57], [-1.97, 1.42, 21.63], [-1.81, 2.91, 23.56], [-3.95, 4.29, 23.57], [-4.18, 0.54, 24.98], [-2.3, 1.81, 25.75], [-13.97, 3.24, 8.14], [-11.98, 4.36, 7.5], [-15.96, 5.63, 9.57], [-13.97, 1.41, 9.67], [-13.97, 2.83, 11.67], [-15.97, 4.25, 11.63], [0.0, 0.0, 13.64], [-13.97, 1.41, 13.64], [-13.97, 2.82, 15.64], [0.0, 4.23, 15.64], [0.0, 0.0, 17.63], [-13.97, 1.41, 17.63], [-13.97, 2.82, 19.63], [0.0, 4.23, 19.63], [-15.94, 5.57, 21.72], [-13.98, 1.43, 21.65], [-14.11, 2.89, 23.68], [-0.0, 4.4, 23.82], [-1.04, 0.44, 27.26], [-14.09, 1.34, 25.57], [-5.19, 0.45, 48.31], [-3.75, 1.82, 48.5], [-6.96, 5.2, 48.5], [-6.36, 2.12, 48.07], [-4.03, 4.46, 47.69], [-8.38, 4.96, 47.77], [-6.33, 2.07, 46.49], [-5.36, 0.7, 46.32], [-8.28, 4.81, 46.1], [-5.77, 3.36, 45.7], [-7.75, 1.97, 45.7], [-4.22, 4.72, 45.39], [-7.52, 3.75, 44.37], [-6.0, 5.15, 44.01], [-4.03, 0.9, 44.01], [-3.49, 3.69, 43.75], [-6.42, 2.17, 43.25], [-5.46, 0.84, 43.25], [-3.37, 3.52, 42.15], [-7.73, 4.06, 42.15], [-5.34, 0.66, 41.65], [-8.16, 1.07, 41.35], [-4.79, 3.46, 41.36], [-6.65, 2.51, 41.06], [-4.59, 5.24, 39.99], [-8.41, 2.93, 39.7], [-6.44, 4.3, 39.69], [-5.9, 1.45, 39.4], [-3.51, 3.7, 38.91], [-7.87, 4.24, 38.9], [-5.78, 1.28, 37.8], [-4.82, 5.59, 37.8], [-7.75, 4.07, 37.3], [-5.24, 2.6, 37.0], [-7.2, 1.22, 37.01], [-3.74, 4.04, 36.71], [-7.0, 3.01, 35.64], [-5.49, 4.45, 35.35], [-3.53, 0.18, 35.34], [-8.31, 4.85, 35.05], [-5.91, 1.46, 34.56], [-4.96, 0.12, 34.56], [-8.19, 4.68, 33.45], [-7.23, 3.35, 33.45], [-4.85, 5.6, 32.95], [-7.65, 0.38, 32.69], [-4.29, 2.73, 32.66], [-6.15, 1.78, 32.34], [-4.11, 4.55, 31.32], [-7.87, 2.17, 30.99], [-5.89, 3.53, 30.95], [-5.36, 0.63, 30.62], [-8.29, 4.85, 30.37], [-7.33, 3.48, 30.18], [-5.28, 0.51, 28.97], [-4.28, 4.8, 28.9], [-7.32, 3.45, 28.6], [-4.55, 1.79, 28.32], [-6.7, 0.35, 28.25], [-8.51, 5.14, 28.36], [-15.83, 4.21, 48.31], [-14.4, 5.59, 48.5], [-1.64, 3.32, 48.5], [-1.04, 0.24, 48.07], [-14.68, 2.58, 47.69], [-3.06, 3.08, 47.77], [-1.01, 0.18, 46.49], [-0.04, 4.46, 46.32], [-2.95, 2.93, 46.1], [-0.45, 1.48, 45.7], [-2.42, 0.09, 45.7], [-14.86, 2.84, 45.39], [-2.2, 1.87, 44.37], [-0.68, 3.27, 44.01], [-14.67, 4.66, 44.01], [-14.13, 1.8, 43.75], [-1.1, 0.29, 43.25], [-0.14, 4.6, 43.25], [-14.01, 1.64, 42.15], [-2.41, 2.18, 42.15], [-0.02, 4.43, 41.65], [-2.84, 4.83, 41.35], [-15.44, 1.57, 41.36], [-1.33, 0.63, 41.06], [-15.23, 3.36, 39.99], [-3.08, 1.05, 39.7], [-1.12, 2.42, 39.69], [-0.58, 5.21, 39.4], [-14.15, 1.81, 38.91], [-2.55, 2.36, 38.9], [-0.46, 5.04, 37.8], [-15.46, 3.71, 37.8], [-2.43, 2.19, 37.3], [-15.89, 0.71, 37.0], [-1.88, 4.98, 37.01], [-14.38, 2.16, 36.71], [-1.68, 1.13, 35.64], [-0.17, 2.57, 35.35], [-14.18, 3.94, 35.34], [-2.99, 2.97, 35.05], [-0.59, 5.22, 34.56], [-15.6, 3.89, 34.56], [-2.86, 2.8, 33.45], [-1.91, 1.47, 33.45], [-15.49, 3.73, 32.94], [-2.34, 4.14, 32.68], [-14.94, 0.85, 32.69], [-0.8, 5.54, 32.36], [-14.71, 2.65, 31.31], [-2.58, 0.29, 30.99], [-0.59, 1.69, 31.04], [-0.09, 4.46, 30.61], [-2.94, 2.98, 30.31], [-2.0, 1.62, 30.28], [-15.91, 4.3, 28.98], [-14.98, 2.94, 28.97], [-1.86, 1.55, 28.68], [-15.36, 5.64, 28.22], [-1.38, 4.21, 28.14], [-3.19, 3.17, 28.26], [-10.51, 2.33, 48.31], [-9.07, 3.7, 48.5], [-12.28, 1.44, 48.5], [-11.69, 4.0, 48.07], [-9.36, 0.7, 47.69], [-13.7, 1.2, 47.77], [-11.66, 3.95, 46.49], [-10.69, 2.58, 46.32], [-13.6, 1.05, 46.1], [-11.09, 5.25, 45.7], [-13.07, 3.85, 45.7], [-9.54, 0.95, 45.39], [-12.85, 5.63, 44.37], [-11.32, 1.38, 44.01], [-9.35, 2.78, 44.01], [-8.81, 5.57, 43.75], [-11.74, 4.05, 43.25], [-10.78, 2.72, 43.25], [-8.69, 5.4, 42.15], [-13.05, 0.3, 42.15], [-10.66, 2.55, 41.65], [-13.48, 2.95, 41.35], [-10.12, 5.34, 41.36], [-11.97, 4.4, 41.06], [-9.91, 1.48, 39.99], [-13.73, 4.81, 39.7], [-11.77, 0.54, 39.69], [-11.22, 3.33, 39.4], [-8.83, 5.58, 38.91], [-13.19, 0.48, 38.9], [-11.1, 3.16, 37.8], [-10.14, 1.83, 37.8], [-13.07, 0.31, 37.3], [-10.57, 4.48, 37.0], [-12.52, 3.1, 37.01], [-9.06, 0.28, 36.71], [-12.32, 4.89, 35.64], [-10.81, 0.69, 35.35], [-8.85, 2.06, 35.34], [-13.63, 1.09, 35.05], [-11.24, 3.34, 34.56], [-10.28, 2.0, 34.56], [-13.51, 0.92, 33.45], [-12.55, 5.23, 33.45], [-10.17, 1.85, 32.95], [-12.98, 2.26, 32.68], [-9.63, 4.64, 32.69], [-11.46, 3.68, 32.34], [-9.44, 0.81, 31.32], [-13.22, 4.06, 30.97], [-11.26, 5.47, 30.96], [-10.68, 2.65, 30.66], [-13.66, 1.08, 30.35], [-12.69, 5.39, 30.18], [-10.57, 2.5, 29.01], [-9.61, 1.12, 29.08], [-12.7, 5.32, 28.58], [-9.94, 3.78, 28.26], [-12.0, 2.28, 28.33], [-13.73, 1.4, 28.21]], "relaxed_positions_A": [[-9.98, 3.24, 8.14], [-7.99, 4.36, 7.5], [-11.97, 5.63, 9.57], [-9.98, 1.41, 9.67], [-9.98, 2.83, 11.67], [-11.97, 4.25, 11.63], [-11.97, 0.0, 13.64], [-9.98, 1.41, 13.64], [-9.98, 2.82, 15.64], [-11.97, 4.23, 15.64], [-11.97, 0.0, 17.63], [-9.98, 1.41, 17.63], [-9.98, 2.82, 19.63], [-11.97, 4.23, 19.63], [-12.0, 5.62, 21.64], [-10.01, 1.42, 21.66], [-10.0, 2.74, 23.75], [-11.97, 4.16, 23.64], [-11.97, 0.28, 25.26], [-9.91, 1.32, 25.83], [-5.99, 3.24, 8.14], [-3.99, 4.36, 7.5], [-7.98, 5.63, 9.57], [-5.99, 1.41, 9.67], [-5.99, 2.83, 11.67], [-7.98, 4.25, 11.63], [-7.98, 0.0, 13.64], [-5.99, 1.41, 13.64], [-5.99, 2.82, 15.64], [-7.98, 4.23, 15.64], [-7.98, 0.0, 17.63], [-5.99, 1.41, 17.63], [-5.99, 2.82, 19.63], [-7.98, 4.23, 19.63], [-8.02, 0.04, 21.55], [-5.99, 1.4, 21.58], [-5.94, 2.88, 23.52], [-8.01, 4.17, 23.48], [-7.93, 0.41, 24.88], [-6.11, 1.69, 25.58], [-2.0, 3.24, 8.14], [-0.0, 4.36, 7.5], [-3.99, 5.63, 9.57], [-2.0, 1.41, 9.67], [-1.99, 2.83, 11.67], [-3.99, 4.25, 11.63], [-3.99, 0.0, 13.64], [-2.0, 1.41, 13.64], [-2.0, 2.82, 15.64], [-3.99, 4.23, 15.64], [-3.99, 0.0, 17.63], [-2.0, 1.41, 17.63], [-2.0, 2.82, 19.63], [-3.99, 4.23, 19.63], [-3.95, 0.04, 21.57], [-1.96, 1.42, 21.64], [-1.81, 2.91, 23.55], [-3.94, 4.28, 23.58], [-4.17, 0.51, 25.01], [-2.3, 1.81, 25.76], [-13.97, 3.24, 8.14], [-11.98, 4.36, 7.5], [-15.96, 5.63, 9.57], [-13.97, 1.41, 9.67], [-13.97, 2.83, 11.67], [-15.97, 4.25, 11.63], [0.0, 0.0, 13.64], [-13.97, 1.41, 13.64], [-13.97, 2.82, 15.64], [0.0, 4.23, 15.64], [0.0, 0.0, 17.63], [-13.97, 1.41, 17.63], [-13.97, 2.82, 19.63], [0.0, 4.23, 19.63], [-15.93, 5.57, 21.72], [-13.97, 1.43, 21.65], [-14.1, 2.88, 23.68], [0.01, 4.39, 23.83], [-1.06, 0.45, 27.27], [-14.07, 1.32, 25.57], [-5.19, 0.45, 48.31], [-3.76, 1.83, 48.49], [-6.97, 5.2, 48.49], [-6.37, 2.12, 48.07], [-4.04, 4.46, 47.69], [-8.38, 4.97, 47.77], [-6.34, 2.07, 46.49], [-5.37, 0.7, 46.31], [-8.28, 4.82, 46.1], [-5.78, 3.37, 45.7], [-7.75, 1.97, 45.7], [-4.22, 4.72, 45.39], [-7.53, 3.75, 44.37], [-6.0, 5.15, 44.01], [-4.03, 0.9, 44.01], [-3.49, 3.69, 43.75], [-6.42, 2.17, 43.25], [-5.47, 0.84, 43.25], [-3.37, 3.52, 42.15], [-7.74, 4.07, 42.14], [-5.35, 0.67, 41.65], [-8.16, 1.07, 41.35], [-4.8, 3.46, 41.36], [-6.66, 2.52, 41.06], [-4.59, 5.25, 39.99], [-8.41, 2.93, 39.7], [-6.45, 4.3, 39.69], [-5.9, 1.45, 39.4], [-3.51, 3.7, 38.9], [-7.88, 4.25, 38.9], [-5.78, 1.28, 37.8], [-4.82, 5.59, 37.8], [-7.75, 4.07, 37.3], [-5.25, 2.6, 37.0], [-7.21, 1.22, 37.01], [-3.74, 4.04, 36.71], [-7.0, 3.01, 35.64], [-5.5, 4.46, 35.35], [-3.54, 0.18, 35.34], [-8.31, 4.86, 35.05], [-5.92, 1.46, 34.55], [-4.96, 0.13, 34.55], [-8.19, 4.69, 33.45], [-7.23, 3.35, 33.45], [-4.85, 5.6, 32.95], [-7.65, 0.38, 32.69], [-4.3, 2.73, 32.66], [-6.15, 1.78, 32.33], [-4.12, 4.55, 31.32], [-7.88, 2.19, 31.0], [-5.9, 3.55, 30.95], [-5.37, 0.64, 30.62], [-8.3, 4.86, 30.37], [-7.35, 3.49, 30.18], [-5.29, 0.52, 28.97], [-4.3, 4.81, 28.89], [-7.34, 3.46, 28.6], [-4.56, 1.8, 28.32], [-6.71, 0.36, 28.26], [-8.52, 5.16, 28.33], [-15.84, 4.22, 48.31], [-14.4, 5.59, 48.49], [-1.65, 3.32, 48.49], [-1.05, 0.24, 48.07], [-14.68, 2.58, 47.69], [-3.06, 3.09, 47.77], [-1.02, 0.19, 46.49], [-0.05, 4.46, 46.31], [-2.96, 2.93, 46.1], [-0.46, 1.49, 45.7], [-2.43, 0.09, 45.7], [-14.87, 2.84, 45.39], [-2.21, 1.87, 44.37], [-0.68, 3.27, 44.01], [-14.67, 4.67, 44.01], [-14.14, 1.81, 43.75], [-1.1, 0.29, 43.25], [-0.14, 4.6, 43.25], [-14.02, 1.64, 42.15], [-2.41, 2.19, 42.14], [-0.02, 4.43, 41.65], [-2.84, 4.84, 41.35], [-15.44, 1.58, 41.36], [-1.33, 0.64, 41.06], [-15.24, 3.37, 39.99], [-3.09, 1.05, 39.7], [-1.13, 2.42, 39.69], [-0.58, 5.21, 39.4], [-14.15, 1.82, 38.9], [-2.55, 2.36, 38.9], [-0.46, 5.05, 37.8], [-15.47, 3.71, 37.8], [-2.43, 2.19, 37.3], [-15.89, 0.72, 37.0], [-1.88, 4.98, 37.01], [-14.39, 2.16, 36.71], [-1.68, 1.13, 35.64], [-0.18, 2.57, 35.35], [-14.18, 3.95, 35.34], [-2.99, 2.98, 35.05], [-0.6, 5.22, 34.55], [-15.61, 3.89, 34.55], [-2.87, 2.81, 33.45], [-1.91, 1.47, 33.45], [-15.49, 3.73, 32.94], [-2.34, 4.14, 32.67], [-14.95, 0.85, 32.69], [-0.81, 5.54, 32.35], [-14.72, 2.66, 31.31], [-2.59, 0.31, 30.99], [-0.6, 1.7, 31.05], [-0.1, 4.47, 30.61], [-2.95, 3.0, 30.3], [-2.01, 1.64, 30.28], [-15.92, 4.3, 28.99], [-14.98, 2.95, 28.98], [-1.86, 1.57, 28.69], [-15.36, 5.65, 28.24], [-1.38, 4.21, 28.15], [-3.2, 3.18, 28.24], [-10.51, 2.33, 48.31], [-9.08, 3.71, 48.49], [-12.29, 1.44, 48.49], [-11.69, 4.0, 48.07], [-9.36, 0.7, 47.69], [-13.71, 1.2, 47.77], [-11.66, 3.95, 46.49], [-10.69, 2.58, 46.31], [-13.6, 1.05, 46.1], [-11.1, 5.25, 45.7], [-13.07, 3.85, 45.7], [-9.54, 0.96, 45.39], [-12.85, 5.64, 44.37], [-11.33, 1.39, 44.01], [-9.35, 2.79, 44.01], [-8.82, 5.57, 43.75], [-11.75, 4.06, 43.25], [-10.79, 2.72, 43.25], [-8.69, 5.4, 42.15], [-13.06, 0.3, 42.14], [-10.67, 2.55, 41.65], [-13.48, 2.96, 41.35], [-10.12, 5.34, 41.36], [-11.98, 4.4, 41.06], [-9.91, 1.49, 39.99], [-13.73, 4.81, 39.7], [-11.77, 0.54, 39.69], [-11.23, 3.33, 39.4], [-8.83, 5.58, 38.9], [-13.2, 0.48, 38.9], [-11.1, 3.16, 37.8], [-10.14, 1.83, 37.8], [-13.08, 0.31, 37.3], [-10.57, 4.48, 37.0], [-12.53, 3.1, 37.01], [-9.06, 0.28, 36.71], [-12.32, 4.89, 35.64], [-10.82, 0.69, 35.35], [-8.86, 2.07, 35.34], [-13.63, 1.1, 35.05], [-11.24, 3.34, 34.55], [-10.28, 2.01, 34.55], [-13.51, 0.93, 33.45], [-12.55, 5.24, 33.45], [-10.17, 1.85, 32.95], [-12.98, 2.26, 32.68], [-9.63, 4.64, 32.69], [-11.46, 3.69, 32.34], [-9.44, 0.81, 31.31], [-13.23, 4.07, 30.97], [-11.27, 5.48, 30.97], [-10.69, 2.66, 30.66], [-13.66, 1.09, 30.35], [-12.7, 5.39, 30.18], [-10.57, 2.51, 29.01], [-9.62, 1.12, 29.1], [-12.7, 5.33, 28.59], [-9.94, 3.78, 28.27], [-12.01, 2.28, 28.33], [-13.73, 1.4, 28.2]], "largest_force_eV_per_A": 0.079}, "notes_on_the_results": {"warnings": ["The joined cell has rearranged, moving an atom of Zn in ZnSe by 2.0 Å, and another search could end elsewhere.", "The crystals have begun to react or mix, and the values include that. These atoms have lost at least half of their shortest bonds to their own crystal, and are bonded to the other: 1 Zn of ZnSe (from Se to O)."]}, "run_times": ["structure search with the learned potential PET-MAD and D3 (260 atoms): 890 s on 16 vCPUs (AMD EPYC).", "r²SCAN+rVV10 potentials and edges of a bulk crystal in our DFT code, 2 runs (2 to 12 atoms): 5 to 7 s each on 16 vCPUs (AMD EPYC, Intel Xeon).", "HSE06 band edges of a bulk crystal in our DFT code, 2 runs (2 to 12 atoms): 6 to 29 s each on 16 vCPUs (AMD EPYC, Intel Xeon).", "r²SCAN+rVV10 relaxation of a slab in our DFT code, 3 runs (80 to 260 atoms): 104 to 2,489 s each on 16 vCPUs (AMD EPYC).", "r²SCAN+rVV10 single point of a slab in our DFT code, 3 runs (80 to 260 atoms): 53 to 482 s each on 16 vCPUs (AMD EPYC)."]}